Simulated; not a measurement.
{"material": "amorphous Ge₂₁Si₁₆Te₆₃", "family": "chalcogenide glasses", "design": {"Ge": 21, "As": 0, "Sb": 0, "Si": 16, "Ga": 0, "chalcogens": {"Te": 100}}, "nominal_atomic_percent": {"Ge": 21, "Si": 16, "Te": 63.0}, "method": "One small cell of this glass, which a learned potential quenched from the melt. r²SCAN-D3 in the DFT code relaxed the atoms without spin, in a cell whose volume the potential had set, and HSE06 was run on the result. A gap lies between a cell's highest filled and lowest empty levels at Γ. The gap without tail states leaves about four orbitals per hundred atoms out of each band. The formation energy is from the elements' crystals, with no correction. The quench is many orders of magnitude faster than any real melt's, and the glass has no hydrogen or pores, so a deposited film may be denser or lighter. This composition may crystallise or unmix when it is really melted. In tests r²SCAN-D3 lowered the potential's resting cells by 20 to 75 meV/atom, so the potential's structures are approximate.", "check_against_measurements": "None of these values has been checked against measurements.", "atoms_in_the_cell": {"Ge": 17, "Si": 13, "Te": 51}, "shows_crystalline_order": false, "formation_energy_ev_per_atom": 0.044, "r2scan_gap_ev": 0.467, "r2scan_gap_without_tail_states_ev": 1.074, "hse06_gap_ev": 0.656, "hse06_gap_without_tail_states_ev": 1.414, "relaxation": {"converged": true, "steps": 22, "energy_change_ev": -2.377, "largest_force_left_ev_per_angstrom": 0.047}, "structure_from_the_learned_potential": {"cubic_cell_side_angstrom": 14.121, "positions_angstrom": {"Ge": [[5.747, 7.716, 1.968], [2.114, 8.822, 8.472], [2.943, 3.479, 2.327], [13.073, 13.344, 11.605], [11.65, 4.93, 4.924], [13.688, 1.413, 5.964], [10.248, 12.536, 7.382], [10.526, 11.422, 1.022], [7.544, 9.675, 13.433], [12.634, 9.713, 11.897], [3.433, 1.578, 7.171], [5.804, 4.342, 9.313], [0.265, 10.405, 8.998], [4.385, 5.84, 4.817], [1.542, 4.662, 5.967], [13.762, 5.952, 12.891], [9.81, 6.971, 13.862]], "Si": [[12.259, 12.014, 4.438], [0.1, 12.57, 7.875], [10.993, 13.97, 3.946], [5.789, 2.413, 12.447], [8.841, 5.068, 7.04], [5.055, 0.237, 1.31], [8.337, 5.93, 3.369], [3.126, 1.464, 0.842], [7.124, 2.396, 8.856], [3.573, 1.612, 12.679], [0.002, 2.181, 13.442], [5.132, 12.63, 13.854], [4.318, 10.715, 0.781]], "Te": [[1.612, 2.71, 11.533], [3.657, 13.303, 11.926], [13.954, 8.159, 5.668], [1.938, 6.857, 12.013], [0.902, 10.799, 11.553], [9.524, 3.163, 8.555], [5.334, 13.56, 3.66], [5.045, 8.763, 13.394], [12.171, 13.737, 8.859], [12.159, 5.231, 10.941], [2.542, 8.594, 5.914], [5.225, 10.735, 3.135], [6.88, 6.331, 8.03], [4.564, 11.566, 7.78], [10.189, 4.547, 12.702], [13.917, 4.232, 0.793], [6.802, 1.938, 0.619], [7.438, 12.225, 12.927], [12.721, 10.801, 2.287], [10.661, 6.744, 3.007], [5.829, 4.853, 11.883], [11.897, 1.477, 12.567], [1.902, 10.667, 0.808], [5.175, 3.437, 3.769], [0.017, 5.971, 3.932], [2.01, 2.194, 4.778], [13.463, 3.793, 7.301], [1.09, 6.584, 9.424], [11.023, 10.468, 5.963], [3.325, 6.659, 2.467], [12.402, 1.898, 3.641], [10.966, 11.713, 12.462], [12.124, 9.148, 9.392], [9.288, 0.228, 5.754], [4.325, 9.549, 9.626], [3.361, 3.899, 8.475], [8.779, 9.535, 1.63], [2.03, 13.935, 8.778], [10.763, 6.659, 6.868], [6.071, 1.032, 7.005], [8.853, 8.292, 11.711], [7.297, 1.024, 10.948], [0.481, 12.458, 5.342], [6.783, 7.487, 4.613], [0.896, 0.312, 0.82], [7.005, 10.764, 6.737], [8.546, 3.827, 4.783], [12.583, 8.04, 14.015], [7.311, 5.608, 1.072], [9.649, 13.739, 1.828], [8.385, 11.643, 8.944]]}}, "structure_relaxed_by_dft": {"cubic_cell_side_angstrom": 14.121, "positions_angstrom": {"Ge": [[5.657, 7.851, 1.915], [2.342, 8.907, 8.519], [2.726, 3.614, 2.458], [13.952, 13.803, 12.314], [11.533, 5.192, 5.226], [13.234, 1.494, 5.936], [10.786, 12.877, 7.604], [10.582, 11.297, 1.124], [7.396, 9.748, 13.163], [12.749, 9.757, 11.993], [3.48, 1.375, 6.941], [5.444, 4.141, 9.106], [0.525, 10.423, 9.189], [4.412, 5.839, 4.63], [1.333, 4.646, 6.421], [13.637, 5.992, 12.7], [9.411, 6.999, 13.78]], "Si": [[12.391, 12.105, 4.41], [0.554, 12.422, 7.791], [11.203, 14.075, 3.816], [5.35, 2.324, 12.126], [8.518, 5.113, 7.093], [4.812, 0.232, 1.033], [8.416, 6.081, 3.419], [2.943, 1.622, 0.871], [6.792, 2.276, 8.601], [3.151, 1.673, 12.663], [13.754, 2.35, 13.803], [4.861, 12.596, 13.616], [4.098, 10.73, 0.623]], "Te": [[0.948, 2.373, 11.593], [3.196, 13.373, 11.889], [0.298, 8.659, 5.368], [1.983, 6.34, 11.938], [1.094, 10.623, 11.833], [9.113, 3.222, 8.681], [5.149, 13.483, 3.338], [4.951, 8.795, 13.298], [12.89, 13.837, 8.92], [11.808, 5.188, 10.987], [2.981, 8.898, 5.988], [5.659, 10.695, 2.666], [6.227, 6.11, 7.645], [5.758, 10.593, 7.375], [10.23, 4.53, 13.077], [13.937, 4.59, 0.79], [6.601, 1.83, 0.152], [7.246, 12.301, 12.732], [12.629, 10.493, 2.499], [10.696, 6.981, 3.104], [5.812, 4.72, 11.599], [11.669, 1.284, 13.012], [1.714, 10.812, 1.108], [5.288, 3.682, 3.184], [0.12, 6.091, 4.335], [1.899, 2.218, 4.96], [13.106, 3.736, 7.434], [1.763, 6.432, 9.188], [10.992, 10.816, 6.055], [3.283, 6.847, 2.32], [12.348, 2.141, 3.327], [11.215, 11.772, 12.734], [12.314, 9.259, 9.471], [10.244, 0.793, 6.015], [4.474, 9.843, 9.734], [3.051, 3.138, 8.826], [8.815, 9.264, 1.316], [2.97, 13.136, 8.067], [10.307, 6.793, 7.237], [6.058, 1.336, 6.379], [8.601, 8.131, 11.53], [6.243, 0.667, 10.394], [0.665, 12.326, 5.227], [6.694, 7.545, 4.569], [0.683, 0.368, 0.922], [8.235, 9.966, 8.366], [8.612, 3.953, 4.802], [12.385, 7.992, 13.889], [7.341, 5.646, 1.129], [9.371, 13.315, 2.246], [8.973, 12.398, 9.389]]}}, "run_times": ["a learned potential's quench at 0.5 K/ps in LAMMPS, 4 melts to a run, 4 runs (400 atoms): 4,912 to 5,155 s each on 4 vCPUs (AMD EPYC).", "a learned potential's quench of 6 small cells in LAMMPS (81 atoms): 200 s on 4 vCPUs (AMD EPYC).", "r²SCAN-D3 relaxation, 6 runs (81 atoms): 141 to 255 s each on 16 vCPUs (AMD EPYC).", "r²SCAN-D3 single point, 6 runs (81 atoms): 9 to 23 s each on 16 vCPUs (AMD EPYC, Intel Xeon).", "HSE06 single point, 6 runs (81 atoms): 27 to 50 s each on 16 vCPUs (AMD EPYC, Intel Xeon)."]}